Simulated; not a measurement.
{"series": "Pairs of an interstitial H with a defect between the sites in diamond, at the charge 0", "what_changes": "the partner", "about": "These values are gathered from the members' own records, and the series may have further members that aren't given here. A pair of members is compared in the methods that have both. The methods disagree on it if two put it in opposite orders, each by more than any stated margin, and it's otherwise too close to tell if one is within that margin. Signs are counted likewise. A percentage is null where the mean size is within the margin. Agreement between methods doesn't show that they're right.", "quantities": [{"quantity": "the relaxation volume, in Å³", "methods_and_checks": ["Plane-wave PAW DFT, from supercells' stresses, with each method on its own lattice. Against measurements, and as a share of their mean size, HSE06 missed the volumes of 12 dopants in Si, Ge, GaAs and diamond by 20% on average, the pressure shifts of 16 levels in Si, Ge, GaAs and InP by 19%, and the traceless dipoles of 6 defects in Si and diamond by 26%, with every clear sign right. Most of those levels' shifts are largely the band's own. No other host was checked, and so no oxide or nitride."], "members": [{"member": "an interstitial C", "HSE06": 12.5, "DD-r²SCAN": 12.7, "r²SCAN": 13.0}, {"member": "an interstitial H", "HSE06": 7.5, "DD-r²SCAN": 7.6, "r²SCAN": 7.7}], "agreement": {"margin": 0.7, "all methods": {"on_each_member's_sign": {"agree": 2, "disagree": 0}, "on_each_pair's_order": {"agree": 1, "disagree": 0}}, "DD-r²SCAN against HSE06": {"on_each_member's_sign": {"agree": 2, "disagree": 0}, "on_each_pair's_order": {"agree": 1, "disagree": 0}, "mean_difference": 0.15, "mean_absolute_difference_as_percent_of_the_mean_size": 1.5, "mean_absolute_difference_in_changes_between_members_as_percent_of_their_mean_size": 2.0}, "r²SCAN against HSE06": {"on_each_member's_sign": {"agree": 2, "disagree": 0}, "on_each_pair's_order": {"agree": 1, "disagree": 0}, "mean_difference": 0.35, "mean_absolute_difference_as_percent_of_the_mean_size": 3.5, "mean_absolute_difference_in_changes_between_members_as_percent_of_their_mean_size": 6.0}}}]}